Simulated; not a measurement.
{"series": "Core-level shifts of Si in rhombohedral LaAlO₃", "what_changes": "its site, its partner and the charge", "about": "These values are gathered from the members' own records, and the series may have further members that aren't given here. A pair of members is compared in the methods that have both. The methods disagree on it if two put it in opposite orders, each by more than any stated margin, and it's otherwise too close to tell if one is within that margin. Signs are counted likewise. A percentage is null where the mean size is within the margin. Agreement between methods doesn't show that they're right.", "quantities": [{"quantity": "its Si 2p shift, against the line of Si_Al(+1) in the same crystal, in eV", "methods_and_checks": ["Each is a ΔSCF shift in VASP, with a whole core hole, on r²SCAN's structure in a cell of 160 sites, and is positive for a higher binding energy. A small v is a vacancy. This method missed its lab check: r²SCAN's shifts of hosts' atoms were a mean 56% off those measured for the same bonds at surfaces, at interfaces and in films, mostly too large at charged defects and too small at neutral ones, and its shifts of guests were 89% off. That of Si–H in silicon had the wrong sign, and no metal's line was checked. In our tests on a few gas molecules, the frozen core of this PAW file for Si made Si 2p shifts about 10% larger than all-electron ΔSCF's in PySCF with bonds to F or Cl, and about 20% with bonds to O."], "members": [{"member": "Ca_La–Si_Al(0)", "note": "The Si has 6 O at 1.79 to 1.83 Å.", "r²SCAN": -0.12, "HSE06": -0.13, "PBEsol": -0.12}, {"member": "Hf_Al–Si_Al(+2)", "note": "The Si has 6 O at 1.78 to 1.82 Å.", "r²SCAN": 0.08, "HSE06": 0.08, "PBEsol": 0.07}, {"member": "Mg_Al–Si_Al(0)", "note": "The Si has 6 O at 1.75 to 1.83 Å.", "r²SCAN": -0.21, "HSE06": -0.21, "PBEsol": -0.2}, {"member": "N_O–Si_Al(0)", "note": "The Si has 1 N at 1.79 Å and 5 O at 1.84 to 1.86 Å.", "r²SCAN": -0.6, "HSE06": -0.59, "PBEsol": -0.55}, {"member": "Si_Al–H_i(0)", "note": "The Si has 6 O at 1.72 to 1.84 Å.", "r²SCAN": -0.36, "HSE06": -0.38, "PBEsol": -0.33}, {"member": "Si_Al–Sr_La(0)", "note": "The Si has 6 O at 1.80 to 1.83 Å.", "r²SCAN": -0.11, "HSE06": -0.12, "PBEsol": -0.11}, {"member": "Si_Al–v_Al(-2)", "note": "The Si has 6 O at 1.71 to 1.84 Å.", "r²SCAN": -0.54, "HSE06": -0.55, "PBEsol": -0.53}, {"member": "Si_Al–v_La(-2)", "note": "The Si has 6 O at 1.79 to 1.85 Å.", "r²SCAN": -0.3, "HSE06": -0.31, "PBEsol": -0.29}, {"member": "Si_Al–v_O(+1)", "note": "The Si has 5 O at 1.81 to 1.83 Å.", "r²SCAN": -1.08, "HSE06": -1.04, "PBEsol": -0.91}], "agreement": {"margin": 0.1, "all methods": {"on_each_member's_sign": {"agree": 8, "disagree": 0, "too_close_to_tell": 1}, "on_each_pair's_order": {"agree": 30, "disagree": 0, "too_close_to_tell": 6}}, "HSE06 against r²SCAN": {"on_each_member's_sign": {"agree": 8, "disagree": 0, "too_close_to_tell": 1}, "on_each_pair's_order": {"agree": 30, "disagree": 0, "too_close_to_tell": 6}, "mean_difference": -0.00111, "mean_absolute_difference_as_percent_of_the_mean_size": 3.2, "mean_absolute_difference_in_changes_between_members_as_percent_of_their_mean_size": 4.6}, "PBEsol against r²SCAN": {"on_each_member's_sign": {"agree": 8, "disagree": 0, "too_close_to_tell": 1}, "on_each_pair's_order": {"agree": 30, "disagree": 0, "too_close_to_tell": 6}, "mean_difference": 0.03, "mean_absolute_difference_as_percent_of_the_mean_size": 8.5, "mean_absolute_difference_in_changes_between_members_as_percent_of_their_mean_size": 13.1}}}]}